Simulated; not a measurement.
{"material": "P6₃/mmc MnSb(10-11) on F-43m AlSb(110)", "family": "metals on semiconductors and insulators", "design": {"substrate": "AlSb", "film": "MnSb", "fit": 1}, "method": "One abrupt interface between two stoichiometric slabs in vacuum, at 0 K, with the film strained to the substrate. Indices are on the axes of each space group's standard setting. Each crystal was relaxed beforehand in r²SCAN+rVV10 in VASP. The learned potential PET-MAD ranked its faces and endings, and with D3 chose the arrangement, and but for magnetic metals and some other magnets set the film's thinning and inner displacements and each slab's far face, which DFT holds as they are. r²SCAN+rVV10 in our DFT code (PAW, 480 eV, dipole correction) relaxed up to 6 Å on each side of the interface, and the same atoms of each slab alone, for up to three pairs of endings. The values are those of the pair with the highest work of separation less the cost of its two cuts, which is the potential's less what the bare slabs gain in DFT. Band edges are those of the unstrained bulk crystals in HSE06, plus any spin–orbit shift from r²SCAN in VASP, lined up by the atoms' potentials in each slab's middle, and followed to the interface along any field there.", "check_against_measurements": {"summary": "The barriers were compared with published measurements on 249 pairs, whatever face was measured and with a pair's two barriers related by its measured gap, and were 0.45 eV off for electrons and 0.53 for holes (root mean square), with the largest misses on wide gaps. Their differences between two substrates under one metal beat predicting none, though for electrons only narrowly without the gaps of over 5 eV, but those between two metals on one substrate didn't: they were 0.44 eV off against 0.38, though 70% of those measured at 0.2 eV or more had the right sign. The works were compared with those of 62 pairs, mostly from liquid drops on ceramics or glass and then raised by 28% (the median by which the solid metals' calculated surface energies exceed their liquids' measured surface tensions), and were 0.76 J/m² too high on average, most of all on nitrides, SiC and diamond, and their differences were worse than predicting none (1.04 against 0.54 J/m²). The dipole is unchecked. Where two metals' barriers were calculated to differ by 0.65 eV or more, the measured difference was typically a third of that, so a ranking of metals is the calculation's, and may not hold in real contacts. The 25 electron barriers that were calculated at 0.6 eV or less, with 1.5 eV or more for holes, were 0.5 eV too low on average. About a fifth of the library was added after this comparison: most of its magnets, ordered alloys and semimetals, every crystal of over 24 atoms, and those with Pr, Nd or a noble gas. Eleven electron barriers with those metals, seven of them Cr's, were then 0.77 eV off, or 0.43 without Cr on BN, which was 2.2 eV too low. Three more were stopped unfinished.", "properties": {"electron barrier": {"bar": "missed, with an error in a change of substrate of 0.63 eV, against a bar of 0.40 and 1.31 for predicting no change", "least_change_taken_as_resolved": "0.65 eV"}, "hole barrier": {"bar": "missed, with an error in a change of substrate of 0.80 eV, against a bar of 0.40 and 1.71 for predicting no change", "least_change_taken_as_resolved": "0.8 eV"}}, "failed": {"a barrier's change between two metals on one substrate": "an error of 0.44 eV, against a bar of 0.40 and 0.38 for predicting no change", "work of separation": "an error in a change of 1.04 J/m², against a bar of 0.45 and 0.54 for predicting no change"}}, "known_limit": "Against measurements of liquid metals on crystals with a gap, this method's works of separation did worse than predicting no change. They are those of ideal, clean faces, and can be many times the measured ones, above all on diamond, SiC and nitrides. Our DFT code often warns that a k-mesh, which is shifted off Γ, lacks the crystal's symmetry. For 107 bulk crystals with that warning, the HSE06 gaps were within 0.1 eV of VASP's. Its effect on the slabs is untested.", "warnings": ["r²SCAN often makes a magnetic metal's moments too large, as it may MnSb's.", "Nothing tests how far the two crystals would react in time, or whether this interface could be grown. Other faces, endings or oxygen contents can give very different values."], "caution": "Some of these results are doubtful; see the notes after them.", "substrate": {"formula": "AlSb", "space_group": "F-43m", "lattice_lengths_A": [6.165, 6.165, 6.165], "face": "(110)", "cells_in_the_ending": 1, "outer_planes_before_relaxing": "AlSb, AlSb at 2.2 Å", "on_the_relaxed_bare_face": "each element's outermost atom lies at a depth of 0.0 Å for Sb and 0.8 Å for Al", "hse06_gap_eV": 1.55, "r2scan_rvv10_gap_without_spin_orbit_coupling_eV": 1.45, "spin_orbit_coupling_included": true, "bare_ionisation_energy_eV": 5.07, "bare_electron_affinity_eV": 3.52}, "film": {"formula": "MnSb", "space_group": "P6_3/mmc", "lattice_lengths_A": [4.125, 4.125, 5.763], "face": "(10-11)", "cells_in_the_ending": 1, "outer_planes_before_relaxing": "Mn, MnSb at 1.4 Å, Sb at 1.8 Å", "on_the_relaxed_bare_face": "each element's outermost atom lies at a depth of 0.0 Å for Mn and 1.0 Å for Sb", "note": "The lattice lengths are the unstrained crystal's, and the bare levels the strained film's.", "bare_work_function_eV": 3.43}, "fit": "6 cells of MnSb(10-11) on 6 of AlSb(110), with [1-210] along [001], in 161.3 Å² and 228 atoms; the film is strained by −0.4% and −3.6% in the plane and +2.1% along its normal", "values": {"electron_barrier_eV": 1.02, "hole_barrier_eV": 0.54, "work_of_separation_J_per_m2": 1.04, "shortest_distance_across_A": 2.56, "interface_dipole_eV": -1.1}, "standard_errors": {}, "definitions": {"electron_barrier_eV": "The substrate's conduction edge less the Fermi level.", "hole_barrier_eV": "The Fermi level less the substrate's valence edge.", "work_of_separation_J_per_m2": "The energy to part the interface into two relaxed slabs, with the film still strained.", "shortest_distance_across_A": "The shortest distance between an atom of the substrate and one of the film.", "interface_dipole_eV": "How far joining raises the film's levels against the substrate's, from where a common vacuum level puts them."}, "search": ["the learned potential PET-MAD, with D3's dispersion, relaxed 32 placings of 2 pairs of endings, and has a work of separation of 2.07 J/m² for this one", "AlSb ends, before relaxing and in one cell of its face, in AlSb, AlSb at 2.2 Å", "MnSb ends, before relaxing and in one cell of its face, in Mn, MnSb at 1.4 Å, Sb at 1.8 Å", "the potential has no spin, and was given V in place of Mn", "in the search, magnetic MnSb kept its bulk's structure throughout"], "other_endings": ["1 more pair of endings gave no result in DFT"], "bonding": "shortest distance across 2.56 Å (Mn–Sb, the film's atom first); contacts within 1.17 times their covalent radii and 0.7 Å of both atoms' shortest: Mn–Sb 7.4 per nm² at 2.56–2.93 Å, Mn–Al 6.8 per nm² at 2.62–2.84 Å, Sb–Al 1.9 per nm² at 2.89–3.01 Å, Sb–Sb 0.6 per nm² at 3.05 Å", "magnetism": ["bulk MnSb is ferromagnetic, with 3.8 µB on Mn and 3.7 µB for each formula unit, which came lowest from 6 collinear starts in VASP's r²SCAN before it was relaxed, by 80 meV for each magnetic atom; longer and non-collinear orders weren't tried, and the real crystal's may differ", "in our DFT code's spheres, which differ from VASP's, its magnetic atoms nearest the interface have 3.5 to 4.0 µB on Mn, against 4.1 µB on Mn at the bare face; inside the slab they have 3.6 to 3.7 µB on Mn", "with spins started as in the bulk, the joined cell has 169.9 µB, and its parts 175.6"], "moments_of_the_structures_atoms_bohr_magnetons": [-0.0, -0.0, -0.0, -0.0, -0.0, -0.0, 0.0, -0.0, -0.0, -0.0, 0.0, 0.0, -0.0, -0.0, 0.0, -0.0, -0.0, -0.0, 0.0, 0.01, -0.06, -0.03, 0.0, -0.0, 0.0, -0.0, 0.0, -0.0, 0.0, -0.0, 0.0, -0.0, 0.0, -0.0, 0.0, -0.0, 0.0, -0.0, 0.0, -0.0, 0.01, -0.01, -0.03, -0.09, -0.0, -0.0, 0.0, -0.0, -0.0, -0.0, 0.0, -0.0, -0.0, -0.0, 0.0, 0.0, -0.0, -0.0, 0.0, -0.0, -0.0, -0.0, 0.01, -0.01, 0.0, -0.03, -0.0, -0.0, 0.0, -0.0, -0.0, -0.0, 0.0, -0.0, -0.0, -0.0, 0.0, -0.0, -0.0, 0.0, 0.0, -0.0, 0.0, 0.0, 0.02, -0.01, -0.07, -0.07, -0.0, 0.0, -0.0, -0.0, -0.0, -0.0, 0.0, -0.0, -0.0, 0.0, 0.0, -0.0, -0.0, 0.0, 0.0, -0.0, -0.0, 0.0, 0.01, -0.02, -0.07, 0.01, -0.0, -0.0, -0.0, -0.0, -0.0, -0.0, -0.0, -0.0, -0.0, -0.0, -0.0, -0.0, -0.0, -0.0, -0.0, -0.0, 0.0, -0.0, 0.01, -0.01, -0.06, -0.1, -0.21, 3.93, -0.22, 3.74, -0.18, 3.68, -0.17, 3.66, -0.16, 3.68, -0.16, 3.63, -0.16, 3.77, -0.17, 3.65, -0.21, 3.93, -0.22, 3.73, -0.18, 3.7, -0.16, 3.65, -0.16, 3.65, -0.16, 3.75, -0.16, 3.61, -0.18, 3.68, -0.21, 3.93, -0.22, 3.74, -0.18, 3.68, -0.17, 3.71, -0.15, 3.75, -0.16, 3.61, -0.15, 3.67, -0.14, 4.03, -0.21, 3.93, -0.22, 3.73, -0.19, 3.67, -0.17, 3.61, -0.16, 3.62, -0.16, 3.73, -0.14, 3.67, -0.13, 3.49, -0.21, 3.93, -0.22, 3.74, -0.18, 3.69, -0.17, 3.69, -0.16, 3.72, -0.17, 3.75, -0.15, 3.78, -0.14, 3.66, -0.21, 3.92, -0.22, 3.72, -0.19, 3.7, -0.16, 3.66, -0.16, 3.66, -0.15, 3.7, -0.17, 3.73, -0.14, 3.94], "structure": {"cell_A": [[0.0, 12.33, 0.0], [-13.078, 0.0, 0.0], [0.0, 0.0, 48.0]], "symbols": "Al Sb Al Sb Al Sb Al Sb Al Sb Al Sb Al Sb Al Sb Al Sb Al Sb Al Sb Al Sb Al Sb Al Sb Al Sb Al Sb Al Sb Al Sb Al Sb Al Sb Al Sb Al Sb Al Sb Al Sb Al Sb Al Sb Al Sb Al Sb Al Sb Al Sb Al Sb Al Sb Al Sb Al Sb Al Sb Al Sb Al Sb Al Sb Al Sb Al Sb Al Sb Al Sb Al Sb Al Sb Al Sb Al Sb Al Sb Al Sb Al Sb Al Sb Al Sb Al Sb Al Sb Al Sb Al Sb Al Sb Al Sb Al Sb Al Sb Al Sb Al Sb Al Sb Al Sb Al Sb Al Sb Al Sb Sb Mn Sb Mn Sb Mn Sb Mn Sb Mn Sb Mn Sb Mn Sb Mn Sb Mn Sb Mn Sb Mn Sb Mn Sb Mn Sb Mn Sb Mn Sb Mn Sb Mn Sb Mn Sb Mn Sb Mn Sb Mn Sb Mn Sb Mn Sb Mn Sb Mn Sb Mn Sb Mn Sb Mn Sb Mn Sb Mn Sb Mn Sb Mn Sb Mn Sb Mn Sb Mn Sb Mn Sb Mn Sb Mn Sb Mn Sb Mn Sb Mn Sb Mn Sb Mn Sb Mn Sb Mn Sb Mn Sb Mn Sb Mn", "substrate_atoms": 132, "positions_from_the_learned_potential_A": [[-8.73, 0.49, 7.58], [-6.54, 1.73, 6.76], [-6.54, 3.06, 9.09], [-8.72, 4.61, 9.23], [-8.72, 0.02, 11.39], [-6.54, 1.57, 11.35], [-6.54, 3.08, 13.55], [-8.72, 4.62, 13.55], [-8.72, 0.0, 15.73], [-6.54, 1.54, 15.73], [-6.54, 3.08, 17.91], [-8.72, 4.62, 17.91], [-8.72, 0.0, 20.09], [-6.54, 1.54, 20.09], [-6.54, 3.08, 22.27], [-8.72, 4.62, 22.27], [-8.82, 0.02, 24.44], [-6.64, 1.61, 24.45], [-6.52, 3.15, 26.64], [-8.69, 4.74, 26.99], [-8.65, 11.78, 28.96], [-6.43, 1.17, 28.45], [-8.73, 6.65, 7.58], [-6.54, 7.9, 6.76], [-6.54, 9.22, 9.09], [-8.72, 10.77, 9.23], [-8.72, 6.19, 11.39], [-6.54, 7.74, 11.35], [-6.54, 9.25, 13.55], [-8.72, 10.79, 13.55], [-8.72, 6.17, 15.73], [-6.54, 7.71, 15.73], [-6.54, 9.25, 17.91], [-8.72, 10.79, 17.91], [-8.72, 6.17, 20.09], [-6.54, 7.71, 20.09], [-6.54, 9.25, 22.27], [-8.72, 10.79, 22.27], [-8.72, 6.02, 24.56], [-6.53, 7.54, 24.36], [-6.59, 9.52, 26.04], [-8.92, 10.67, 26.51], [-8.71, 6.64, 29.1], [-6.19, 9.3, 28.6], [-4.37, 0.49, 7.58], [-2.18, 1.73, 6.76], [-2.18, 3.06, 9.09], [-4.36, 4.61, 9.23], [-4.36, 0.02, 11.39], [-2.18, 1.57, 11.35], [-2.18, 3.08, 13.55], [-4.36, 4.62, 13.55], [-4.36, 0.0, 15.73], [-2.18, 1.54, 15.73], [-2.18, 3.08, 17.91], [-4.36, 4.62, 17.91], [-4.36, 0.0, 20.09], [-2.18, 1.54, 20.09], [-2.18, 3.08, 22.27], [-4.36, 4.62, 22.27], [-4.35, 0.31, 24.17], [-2.11, 1.68, 24.49], [-2.11, 2.95, 26.85], [-4.25, 4.56, 26.82], [-4.19, 11.64, 28.56], [-2.12, 1.1, 28.87], [-4.37, 6.65, 7.58], [-2.18, 7.9, 6.76], [-2.18, 9.22, 9.09], [-4.36, 10.77, 9.23], [-4.36, 6.19, 11.39], [-2.18, 7.74, 11.35], [-2.18, 9.25, 13.55], [-4.36, 10.79, 13.55], [-4.36, 6.17, 15.73], [-2.18, 7.71, 15.73], [-2.18, 9.25, 17.91], [-4.36, 10.79, 17.91], [-4.36, 6.17, 20.09], [-2.18, 7.71, 20.09], [-2.18, 9.25, 22.27], [-4.36, 10.79, 22.27], [-4.32, 6.05, 24.53], [-2.14, 7.54, 24.41], [-2.22, 9.4, 26.25], [-4.34, 10.9, 26.04], [-4.57, 5.33, 29.47], [-2.11, 9.11, 28.93], [-0.01, 0.49, 7.58], [-10.9, 1.73, 6.76], [-10.9, 3.06, 9.09], [-13.08, 4.61, 9.23], [-0.0, 0.02, 11.39], [-10.9, 1.57, 11.35], [-10.9, 3.08, 13.55], [-13.08, 4.62, 13.55], [0.0, 0.0, 15.73], [-10.9, 1.54, 15.73], [-10.9, 3.08, 17.91], [0.0, 4.62, 17.91], [-13.08, 0.0, 20.09], [-10.9, 1.54, 20.09], [-10.9, 3.08, 22.27], [-13.08, 4.62, 22.27], [-13.02, 0.19, 24.26], [-10.88, 1.72, 24.52], [-10.91, 3.21, 26.79], [-0.06, 4.66, 27.21], [-0.02, 11.48, 28.6], [-10.83, 1.08, 28.44], [-0.01, 6.65, 7.58], [-10.9, 7.9, 6.76], [-10.9, 9.22, 9.09], [-13.08, 10.77, 9.23], [-0.0, 6.19, 11.39], [-10.9, 7.74, 11.35], [-10.9, 9.25, 13.55], [-13.08, 10.79, 13.55], [0.0, 6.17, 15.73], [-10.9, 7.71, 15.73], [-10.9, 9.25, 17.91], [0.0, 10.79, 17.91], [-13.08, 6.17, 20.09], [-10.9, 7.71, 20.09], [-10.9, 9.25, 22.27], [-13.08, 10.79, 22.27], [-13.07, 5.97, 24.66], [-10.9, 7.52, 24.36], [-11.04, 9.03, 26.48], [-13.03, 10.73, 26.13], [-1.91, 6.38, 29.3], [-11.36, 7.54, 28.73], [-1.42, 7.33, 41.24], [-3.21, 9.38, 40.98], [-4.99, 7.33, 40.72], [-0.84, 9.38, 39.43], [-3.23, 9.38, 38.13], [-5.02, 7.33, 37.88], [-0.27, 7.33, 37.62], [-2.66, 7.33, 36.32], [-5.05, 7.33, 35.03], [-0.3, 7.33, 34.77], [-2.08, 9.38, 34.52], [-4.47, 9.38, 33.22], [-0.33, 7.33, 31.93], [-2.11, 9.38, 31.67], [-3.9, 7.33, 31.41], [-12.83, 9.38, 30.12], [-7.96, 9.38, 41.24], [-9.75, 11.44, 40.98], [-11.53, 9.38, 40.72], [-7.38, 11.44, 39.43], [-9.77, 11.44, 38.13], [-11.56, 9.38, 37.88], [-6.81, 9.38, 37.62], [-9.2, 9.38, 36.32], [-11.59, 9.38, 35.03], [-6.84, 9.38, 34.77], [-8.62, 11.44, 34.52], [-11.01, 11.44, 33.22], [-6.86, 9.38, 31.93], [-8.65, 11.44, 31.67], [-10.44, 9.38, 31.41], [-6.29, 11.44, 30.12], [-1.42, 3.22, 41.24], [-3.21, 5.27, 40.98], [-4.99, 3.22, 40.72], [-0.84, 5.27, 39.43], [-3.23, 5.27, 38.13], [-5.02, 3.22, 37.88], [-0.27, 3.22, 37.62], [-2.66, 3.22, 36.32], [-5.05, 3.22, 35.03], [-0.3, 3.22, 34.77], [-2.08, 5.27, 34.52], [-4.47, 5.27, 33.22], [-0.33, 3.22, 31.93], [-2.11, 5.27, 31.67], [-3.9, 3.22, 31.41], [-12.83, 5.27, 30.12], [-7.96, 5.27, 41.24], [-9.75, 7.33, 40.98], [-11.53, 5.27, 40.72], [-7.38, 7.33, 39.43], [-9.77, 7.33, 38.13], [-11.56, 5.27, 37.88], [-6.81, 5.27, 37.62], [-9.2, 5.27, 36.32], [-11.59, 5.27, 35.03], [-6.84, 5.27, 34.77], [-8.62, 7.33, 34.52], [-11.01, 7.33, 33.22], [-6.86, 5.27, 31.93], [-8.65, 7.33, 31.67], [-10.44, 5.27, 31.41], [-6.29, 7.33, 30.12], [-1.42, 11.44, 41.24], [-3.21, 1.16, 40.98], [-4.99, 11.44, 40.72], [-0.84, 1.16, 39.43], [-3.23, 1.16, 38.13], [-5.02, 11.44, 37.88], [-0.27, 11.44, 37.62], [-2.66, 11.44, 36.32], [-5.05, 11.44, 35.03], [-0.3, 11.44, 34.77], [-2.08, 1.16, 34.52], [-4.47, 1.16, 33.22], [-0.33, 11.44, 31.93], [-2.11, 1.16, 31.67], [-3.9, 11.44, 31.41], [-12.83, 1.16, 30.12], [-7.96, 1.16, 41.24], [-9.75, 3.22, 40.98], [-11.53, 1.16, 40.72], [-7.38, 3.22, 39.43], [-9.77, 3.22, 38.13], [-11.56, 1.16, 37.88], [-6.81, 1.16, 37.62], [-9.2, 1.16, 36.32], [-11.59, 1.16, 35.03], [-6.84, 1.16, 34.77], [-8.62, 3.22, 34.52], [-11.01, 3.22, 33.22], [-6.86, 1.16, 31.93], [-8.65, 3.22, 31.67], [-10.44, 1.16, 31.41], [-6.29, 3.22, 30.12]], "relaxed_positions_A": [[-8.73, 0.49, 7.58], [-6.54, 1.73, 6.76], [-6.54, 3.06, 9.09], [-8.72, 4.61, 9.23], [-8.72, 0.02, 11.39], [-6.54, 1.57, 11.35], [-6.54, 3.08, 13.55], [-8.72, 4.62, 13.55], [-8.72, 0.0, 15.73], [-6.54, 1.54, 15.73], [-6.54, 3.08, 17.91], [-8.72, 4.62, 17.91], [-8.72, 0.0, 20.09], [-6.54, 1.54, 20.09], [-6.54, 3.08, 22.27], [-8.72, 4.62, 22.27], [-8.82, 0.0, 24.46], [-6.65, 1.55, 24.39], [-6.62, 3.05, 26.58], [-8.7, 4.76, 26.97], [-8.66, 11.93, 28.98], [-6.48, 1.27, 28.58], [-8.73, 6.65, 7.58], [-6.54, 7.9, 6.76], [-6.54, 9.22, 9.09], [-8.72, 10.77, 9.23], [-8.72, 6.19, 11.39], [-6.54, 7.74, 11.35], [-6.54, 9.25, 13.55], [-8.72, 10.79, 13.55], [-8.72, 6.17, 15.73], [-6.54, 7.71, 15.73], [-6.54, 9.25, 17.91], [-8.72, 10.79, 17.91], [-8.72, 6.17, 20.09], [-6.54, 7.71, 20.09], [-6.54, 9.25, 22.27], [-8.72, 10.79, 22.27], [-8.71, 6.05, 24.55], [-6.53, 7.59, 24.41], [-6.52, 9.37, 26.34], [-8.78, 10.71, 26.58], [-8.79, 6.59, 29.18], [-5.87, 9.0, 28.85], [-4.37, 0.49, 7.58], [-2.18, 1.73, 6.76], [-2.18, 3.06, 9.09], [-4.36, 4.61, 9.23], [-4.36, 0.02, 11.39], [-2.18, 1.57, 11.35], [-2.18, 3.08, 13.55], [-4.36, 4.62, 13.55], [-4.36, 0.0, 15.73], [-2.18, 1.54, 15.73], [-2.18, 3.08, 17.91], [-4.36, 4.62, 17.91], [-4.36, 0.0, 20.09], [-2.18, 1.54, 20.09], [-2.18, 3.08, 22.27], [-4.36, 4.62, 22.27], [-4.36, 0.21, 24.27], [-2.14, 1.64, 24.47], [-2.11, 2.95, 26.81], [-4.35, 4.45, 26.7], [-4.28, 11.89, 28.71], [-2.08, 1.13, 28.85], [-4.37, 6.65, 7.58], [-2.18, 7.9, 6.76], [-2.18, 9.22, 9.09], [-4.36, 10.77, 9.23], [-4.36, 6.19, 11.39], [-2.18, 7.74, 11.35], [-2.18, 9.25, 13.55], [-4.36, 10.79, 13.55], [-4.36, 6.17, 15.73], [-2.18, 7.71, 15.73], [-2.18, 9.25, 17.91], [-4.36, 10.79, 17.91], [-4.36, 6.17, 20.09], [-2.18, 7.71, 20.09], [-2.18, 9.25, 22.27], [-4.36, 10.79, 22.27], [-4.34, 6.07, 24.52], [-2.17, 7.59, 24.43], [-2.18, 9.39, 26.35], [-4.34, 10.89, 26.25], [-4.6, 5.3, 29.28], [-2.14, 9.0, 29.0], [-0.01, 0.49, 7.58], [-10.9, 1.73, 6.76], [-10.9, 3.06, 9.09], [-13.08, 4.61, 9.23], [-0.0, 0.02, 11.39], [-10.9, 1.57, 11.35], [-10.9, 3.08, 13.55], [-13.08, 4.62, 13.55], [0.0, 0.0, 15.73], [-10.9, 1.54, 15.73], [-10.9, 3.08, 17.91], [0.0, 4.62, 17.91], [-13.08, 0.0, 20.09], [-10.9, 1.54, 20.09], [-10.9, 3.08, 22.27], [-13.08, 4.62, 22.27], [-13.02, 0.18, 24.29], [-10.87, 1.72, 24.54], [-10.92, 3.21, 26.84], [-0.1, 4.71, 27.06], [-0.05, 11.51, 28.69], [-10.89, 1.07, 28.54], [-0.01, 6.65, 7.58], [-10.9, 7.9, 6.76], [-10.9, 9.22, 9.09], [-13.08, 10.77, 9.23], [-0.0, 6.19, 11.39], [-10.9, 7.74, 11.35], [-10.9, 9.25, 13.55], [-13.08, 10.79, 13.55], [0.0, 6.17, 15.73], [-10.9, 7.71, 15.73], [-10.9, 9.25, 17.91], [0.0, 10.79, 17.91], [-13.08, 6.17, 20.09], [-10.9, 7.71, 20.09], [-10.9, 9.25, 22.27], [-13.08, 10.79, 22.27], [-13.08, 6.03, 24.6], [-10.89, 7.55, 24.35], [-10.94, 9.14, 26.42], [-13.01, 10.75, 26.2], [-2.14, 6.32, 29.24], [-11.25, 7.7, 28.63], [-1.33, 7.31, 41.25], [-3.11, 9.36, 40.99], [-4.9, 7.31, 40.73], [-0.75, 9.36, 39.44], [-3.14, 9.36, 38.15], [-4.93, 7.31, 37.89], [-0.18, 7.31, 37.63], [-2.57, 7.31, 36.34], [-4.98, 7.31, 35.09], [-0.22, 7.31, 34.81], [-2.04, 9.35, 34.56], [-4.47, 9.4, 33.31], [-0.28, 7.34, 32.02], [-2.16, 9.31, 31.75], [-3.98, 7.24, 31.65], [-12.75, 9.34, 30.21], [-7.87, 9.36, 41.25], [-9.65, 11.42, 40.99], [-11.44, 9.36, 40.73], [-7.29, 11.42, 39.44], [-9.68, 11.42, 38.15], [-11.47, 9.36, 37.89], [-6.71, 9.36, 37.63], [-9.11, 9.36, 36.34], [-11.51, 9.34, 35.08], [-6.78, 9.36, 34.85], [-8.56, 11.42, 34.55], [-10.99, 11.37, 33.27], [-6.89, 9.28, 32.07], [-8.65, 11.38, 31.74], [-10.36, 9.35, 31.44], [-6.37, 11.33, 30.27], [-1.33, 3.2, 41.25], [-3.11, 5.25, 40.99], [-4.9, 3.2, 40.73], [-0.75, 5.25, 39.44], [-3.14, 5.25, 38.15], [-4.93, 3.2, 37.89], [-0.18, 3.2, 37.63], [-2.57, 3.2, 36.34], [-4.99, 3.18, 35.12], [-0.23, 3.2, 34.74], [-2.01, 5.26, 34.57], [-4.42, 5.2, 33.39], [-0.22, 3.36, 31.83], [-2.05, 5.32, 31.71], [-3.83, 3.32, 31.41], [-12.71, 5.58, 29.82], [-7.87, 5.25, 41.25], [-9.65, 7.31, 40.99], [-11.44, 5.25, 40.73], [-7.29, 7.31, 39.44], [-9.68, 7.31, 38.15], [-11.47, 5.25, 37.89], [-6.71, 5.25, 37.63], [-9.11, 5.25, 36.34], [-11.53, 5.25, 35.11], [-6.78, 5.25, 34.9], [-8.59, 7.31, 34.61], [-10.96, 7.24, 33.26], [-6.87, 5.17, 32.19], [-8.64, 7.24, 31.84], [-10.37, 5.19, 31.28], [-6.36, 6.99, 30.35], [-1.33, 11.42, 41.25], [-3.11, 1.14, 40.99], [-4.9, 11.42, 40.73], [-0.75, 1.14, 39.44], [-3.14, 1.14, 38.15], [-4.93, 11.42, 37.89], [-0.18, 11.42, 37.63], [-2.57, 11.42, 36.34], [-4.99, 11.43, 35.09], [-0.24, 11.41, 34.81], [-2.03, 1.15, 34.54], [-4.45, 1.21, 33.26], [-0.34, 11.38, 32.0], [-2.1, 1.23, 31.73], [-3.9, 11.44, 31.54], [-12.86, 1.19, 30.34], [-7.87, 1.14, 41.25], [-9.65, 3.2, 40.99], [-11.44, 1.14, 40.73], [-7.29, 3.2, 39.44], [-9.68, 3.2, 38.15], [-11.47, 1.14, 37.89], [-6.71, 1.14, 37.63], [-9.11, 1.14, 36.34], [-11.52, 1.15, 35.06], [-6.77, 1.14, 34.83], [-8.59, 3.19, 34.65], [-10.98, 3.26, 33.3], [-6.88, 1.11, 32.06], [-8.66, 3.18, 31.92], [-10.39, 1.15, 31.55], [-6.29, 3.28, 30.36]], "largest_force_eV_per_A": 0.067}, "notes_on_the_results": {"warnings": ["The joined cell has rearranged, moving an atom of Al in AlSb by 2.2 Å, and another search could end elsewhere.", "The crystals have begun to react or mix, and the values include that. These atoms have lost at least half of their shortest bonds to their own crystal, and are bonded to the other: 1 Al of AlSb (from Sb to Mn)."]}, "run_times": ["structure search with the learned potential PET-MAD and D3 (228 atoms): 666 s on 16 vCPUs (AMD EPYC).", "r²SCAN+rVV10 potentials and edges of a bulk crystal in our DFT code (2 atoms): 8 s on 16 vCPUs (AMD EPYC).", "HSE06 band edges of a bulk crystal in our DFT code (2 atoms): 15 s on 16 vCPUs (AMD EPYC).", "r²SCAN+rVV10 relaxation of a slab in our DFT code, 3 runs (228 atoms): 1,190 to 4,308 s each on 60 vCPUs (AMD EPYC, Intel Xeon).", "r²SCAN+rVV10 single point of a slab in our DFT code (228 atoms): 1,122 s on 60 vCPUs (Intel Xeon).", "r²SCAN+rVV10 relaxation of a slab in our DFT code, 3 runs (96 to 132 atoms): 114 to 730 s each on 16 vCPUs (Intel Xeon).", "r²SCAN+rVV10 single point of a slab in our DFT code, 3 runs (96 to 132 atoms): 283 to 433 s each on 16 vCPUs (Intel Xeon).", "r²SCAN+rVV10 single point of a slab in our DFT code, with no result as it stopped with an error, 2 runs: 579 to 595 s each on 60 vCPUs (AMD EPYC)."]}